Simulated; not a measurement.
{"material": "P6₃/mmc Cr₂AlC(0001) on P6₃/mmc BN(0001)", "family": "metals on semiconductors and insulators", "design": {"substrate": "BN", "film": "Cr2AlC", "fit": 1}, "method": "One abrupt interface between two stoichiometric slabs in vacuum, at 0 K, with the film strained to the substrate. Indices are on the axes of each space group's standard setting. Each crystal was relaxed beforehand in r²SCAN+rVV10 in VASP. The learned potential PET-MAD ranked its faces and endings, and with D3 chose the arrangement, and but for magnetic metals and some other magnets set the film's thinning and inner displacements and each slab's far face, which DFT holds as they are. r²SCAN+rVV10 in our DFT code (PAW, 480 eV, dipole correction) relaxed up to 6 Å on each side of the interface, and the same atoms of each slab alone, for up to three pairs of endings. The values are those of the pair with the highest work of separation less the cost of its two cuts, which is the potential's less what the bare slabs gain in DFT. Band edges are those of the unstrained bulk crystals in HSE06, plus any spin–orbit shift from r²SCAN in VASP, lined up by the atoms' potentials in each slab's middle, and followed to the interface along any field there.", "check_against_measurements": {"summary": "The barriers were compared with published measurements on 249 pairs, whatever face was measured and with a pair's two barriers related by its measured gap, and were 0.45 eV off for electrons and 0.53 for holes (root mean square), with the largest misses on wide gaps. Their differences between two substrates under one metal beat predicting none, though for electrons only narrowly without the gaps of over 5 eV, but those between two metals on one substrate didn't: they were 0.44 eV off against 0.38, though 70% of those measured at 0.2 eV or more had the right sign. The works were compared with those of 62 pairs, mostly from liquid drops on ceramics or glass and then raised by 28% (the median by which the solid metals' calculated surface energies exceed their liquids' measured surface tensions), and were 0.76 J/m² too high on average, most of all on nitrides, SiC and diamond, and their differences were worse than predicting none (1.04 against 0.54 J/m²). The dipole is unchecked. Where two metals' barriers were calculated to differ by 0.65 eV or more, the measured difference was typically a third of that, so a ranking of metals is the calculation's, and may not hold in real contacts. The 25 electron barriers that were calculated at 0.6 eV or less, with 1.5 eV or more for holes, were 0.5 eV too low on average. About a fifth of the library was added after this comparison: most of its magnets, ordered alloys and semimetals, every crystal of over 24 atoms, and those with Pr, Nd or a noble gas. Eleven electron barriers with those metals, seven of them Cr's, were then 0.77 eV off, or 0.43 without Cr on BN, which was 2.2 eV too low. Three more were stopped unfinished.", "properties": {"electron barrier": {"bar": "missed, with an error in a change of substrate of 0.63 eV, against a bar of 0.40 and 1.31 for predicting no change", "least_change_taken_as_resolved": "0.65 eV"}, "hole barrier": {"bar": "missed, with an error in a change of substrate of 0.80 eV, against a bar of 0.40 and 1.71 for predicting no change", "least_change_taken_as_resolved": "0.8 eV"}}, "failed": {"a barrier's change between two metals on one substrate": "an error of 0.44 eV, against a bar of 0.40 and 0.38 for predicting no change", "work of separation": "an error in a change of 1.04 J/m², against a bar of 0.45 and 0.54 for predicting no change"}}, "known_limit": "Against measurements of liquid metals on crystals with a gap, this method's works of separation did worse than predicting no change. They are those of ideal, clean faces, and can be many times the measured ones, above all on diamond, SiC and nitrides.", "warnings": ["Cr₂AlC is taken to have no magnetic order, and so has no spin here, whether or not r²SCAN would give it a moment.", "Nothing tests how far the two crystals would react in time, or whether this interface could be grown. Other faces, endings or oxygen contents can give very different values."], "substrate": {"formula": "BN", "space_group": "P6_3/mmc", "lattice_lengths_A": [2.502, 2.502, 6.471], "face": "(0001)", "cells_in_the_ending": 1, "outer_planes_before_relaxing": "BN, BN at 3.2 Å", "on_the_relaxed_bare_face": "each element's outermost atom lies at a depth of 0.0 Å for B and 0.0 Å for N", "hse06_gap_eV": 5.52, "r2scan_rvv10_gap_without_spin_orbit_coupling_eV": 4.72, "spin_orbit_coupling_included": false, "bare_ionisation_energy_eV": 6.59, "bare_electron_affinity_eV": 1.07}, "film": {"formula": "Cr2AlC", "space_group": "P6_3/mmc", "lattice_lengths_A": [2.824, 2.824, 12.603], "face": "(0001)", "cells_in_the_ending": 1, "outer_planes_before_relaxing": "Cr, C at 1.1 Å, Cr at 2.1 Å", "on_the_relaxed_bare_face": "each element's outermost atom lies at a depth of 0.0 Å for Cr, 1.0 Å for C and 4.2 Å for Al", "note": "The lattice lengths are the unstrained crystal's, and the bare levels the strained film's.", "bare_work_function_eV": 4.71}, "fit": "7 cells of Cr₂AlC(0001) on 9 of BN(0001), with [41-50] along [11-20], in 48.8 Å² and 164 atoms; the film is strained by +0.5% and +0.5% in the plane and −0.5% along its normal", "values": {"electron_barrier_eV": 2.24, "hole_barrier_eV": 3.27, "work_of_separation_J_per_m2": 0.97, "shortest_distance_across_A": 2.1, "interface_dipole_eV": 1.4}, "standard_errors": {}, "definitions": {"electron_barrier_eV": "The substrate's conduction edge less the Fermi level.", "hole_barrier_eV": "The Fermi level less the substrate's valence edge.", "work_of_separation_J_per_m2": "The energy to part the interface into two relaxed slabs, with the film still strained.", "shortest_distance_across_A": "The shortest distance between an atom of the substrate and one of the film.", "interface_dipole_eV": "How far joining raises the film's levels against the substrate's, from where a common vacuum level puts them."}, "search": ["the learned potential PET-MAD, with D3's dispersion, relaxed 32 placings of 2 pairs of endings, and has a work of separation of 0.74 J/m² for this one", "BN ends, before relaxing and in one cell of its face, in BN, BN at 3.2 Å", "Cr₂AlC ends, before relaxing and in one cell of its face, in Cr, C at 1.1 Å, Cr at 2.1 Å"], "other_endings": ["in the same DFT with Cr₂AlC ending in Al, Cr at 2.1 Å, which ranks 0.57 J/m² behind: electron barrier 2.87 eV, hole barrier 2.65 eV, dipole +0.56 eV and work of separation 0.33 J/m², with a bare work function of 4.50 eV for Cr₂AlC and Al–N nearest across (its joined cell's furthest atom, of B, moved 0.07 Å)"], "bonding": "shortest distance across 2.10 Å (Cr–N, the film's atom first); contacts within 1.17 times their covalent radii and 0.7 Å of both atoms' shortest: Cr–N 14.3 per nm² at 2.10–2.34 Å, Cr–B 24.6 per nm² at 2.43–2.53 Å", "structure": {"cell_A": [[7.507, 0.0, 0.0], [-3.753, 6.501, 0.0], [0.0, 0.0, 43.2]], "symbols": "B N B N B N B N B N B N B N B N B N B N B N B N B N B N B N B N B N B N B N B N B N B N B N B N B N B N B N B N B N B N B N B N B N B N B N B N B N B N B N B N B N B N B N B N B N B N B N B N B N B N B N B N B N B N Al Cr C Cr Al Cr C Cr Al Cr C Cr Al Cr C Cr Al Cr C Cr Al Cr C Cr Al Cr C Cr Al Cr C Cr Al Cr C Cr Al Cr C Cr Al Cr C Cr Al Cr C Cr Al Cr C Cr Al Cr C Cr", "substrate_atoms": 108, "positions_from_the_learned_potential_A": [[0.02, 1.44, 6.86], [1.27, 0.72, 6.86], [1.24, 0.71, 10.18], [-0.01, 1.44, 10.18], [0.0, 1.44, 13.55], [1.25, 0.72, 13.55], [1.25, 0.72, 16.79], [0.0, 1.44, 16.79], [0.01, 1.45, 20.12], [1.26, 0.72, 20.11], [1.28, 0.71, 23.44], [0.03, 1.41, 23.55], [-1.23, 3.61, 6.86], [0.02, 2.89, 6.86], [-0.01, 2.88, 10.18], [-1.26, 3.6, 10.18], [-1.25, 3.61, 13.55], [0.0, 2.89, 13.55], [0.0, 2.89, 16.79], [-1.25, 3.61, 16.79], [-1.24, 3.61, 20.12], [0.01, 2.89, 20.13], [0.0, 2.86, 23.78], [-1.26, 3.57, 23.54], [-2.49, 5.78, 6.86], [-1.23, 5.06, 6.86], [-1.26, 5.05, 10.18], [-2.51, 5.77, 10.18], [-2.5, 5.78, 13.55], [-1.25, 5.06, 13.55], [-1.25, 5.06, 16.79], [-2.5, 5.78, 16.79], [-2.49, 5.78, 20.11], [-1.24, 5.06, 20.11], [-1.29, 5.04, 23.44], [-2.51, 5.78, 23.18], [2.52, 1.44, 6.86], [3.77, 0.72, 6.86], [3.74, 0.71, 10.18], [2.49, 1.44, 10.18], [2.5, 1.44, 13.55], [3.75, 0.72, 13.55], [3.75, 0.72, 16.79], [2.5, 1.44, 16.79], [2.51, 1.45, 20.12], [3.76, 0.72, 20.12], [3.76, 0.73, 23.48], [2.53, 1.47, 23.55], [1.27, 3.61, 6.86], [2.52, 2.89, 6.86], [2.49, 2.88, 10.18], [1.24, 3.6, 10.18], [1.25, 3.61, 13.55], [2.5, 2.89, 13.55], [2.5, 2.89, 16.79], [1.25, 3.61, 16.79], [1.26, 3.61, 20.13], [2.51, 2.89, 20.13], [2.52, 2.92, 23.78], [1.24, 3.62, 23.68], [0.02, 5.78, 6.86], [1.27, 5.06, 6.86], [1.24, 5.05, 10.18], [-0.01, 5.77, 10.18], [0.0, 5.78, 13.55], [1.25, 5.06, 13.55], [1.25, 5.06, 16.79], [0.0, 5.78, 16.79], [0.01, 5.78, 20.12], [1.26, 5.06, 20.13], [1.21, 5.07, 23.78], [-0.06, 5.77, 23.55], [5.02, 1.44, 6.86], [6.27, 0.72, 6.86], [6.25, 0.71, 10.18], [4.99, 1.44, 10.18], [5.0, 1.44, 13.55], [6.26, 0.72, 13.55], [6.26, 0.72, 16.79], [5.0, 1.44, 16.79], [5.02, 1.45, 20.13], [6.27, 0.72, 20.12], [6.24, 0.73, 23.48], [5.0, 1.45, 23.3], [3.77, 3.61, 6.86], [5.02, 2.89, 6.86], [5.0, 2.88, 10.18], [3.74, 3.6, 10.18], [3.75, 3.61, 13.55], [5.0, 2.89, 13.55], [5.0, 2.89, 16.79], [3.75, 3.61, 16.79], [3.76, 3.61, 20.12], [5.02, 2.89, 20.12], [4.99, 2.88, 23.48], [3.76, 3.67, 23.55], [2.52, 5.78, 6.86], [3.77, 5.06, 6.86], [3.74, 5.05, 10.18], [2.49, 5.77, 10.18], [2.5, 5.78, 13.55], [3.75, 5.06, 13.55], [3.75, 5.06, 16.79], [2.5, 5.78, 16.79], [2.51, 5.78, 20.12], [3.76, 5.06, 20.11], [3.75, 5.1, 23.44], [2.46, 5.81, 23.55], [-1.96, 4.23, 36.34], [3.94, 4.54, 34.17], [-2.5, 5.78, 33.12], [-1.96, 4.23, 32.04], [3.94, 4.54, 29.95], [-1.99, 4.27, 27.83], [-2.5, 5.78, 26.66], [3.92, 4.41, 25.72], [2.87, 3.3, 36.34], [1.26, 3.61, 34.17], [2.33, 4.85, 33.12], [2.87, 3.3, 32.04], [1.25, 3.61, 29.97], [2.87, 3.28, 27.88], [2.36, 4.83, 26.84], [1.25, 3.62, 25.77], [5.01, 1.45, 36.34], [3.4, 1.75, 34.17], [4.47, 2.99, 33.12], [5.01, 1.44, 32.04], [3.4, 1.74, 29.96], [5.01, 1.45, 27.83], [4.45, 2.95, 26.79], [3.27, 1.72, 25.73], [0.19, 2.37, 36.34], [-1.42, 2.68, 34.17], [-0.35, 3.92, 33.12], [0.19, 2.37, 32.04], [-1.44, 2.69, 29.95], [0.16, 2.38, 27.88], [-0.35, 3.97, 26.84], [-1.4, 2.82, 25.73], [2.33, 0.52, 36.34], [0.72, 0.82, 34.17], [1.79, 2.06, 33.12], [2.33, 0.51, 32.04], [0.72, 0.82, 29.95], [2.31, 0.48, 27.83], [1.75, 2.05, 26.84], [0.62, 0.91, 25.72], [0.72, 5.16, 36.34], [-0.89, 5.47, 34.17], [3.94, 0.2, 33.12], [0.72, 5.16, 32.04], [-0.89, 5.47, 29.95], [0.74, 5.18, 27.88], [3.98, 0.22, 26.79], [-0.77, 5.52, 25.72], [3.4, 6.09, 36.34], [1.79, 6.4, 34.17], [6.62, 1.13, 33.12], [3.4, 6.09, 32.04], [1.8, 6.41, 29.96], [3.45, 6.09, 27.83], [6.58, 1.18, 26.79], [1.89, 6.31, 25.73]], "relaxed_positions_A": [[0.02, 1.44, 6.86], [1.27, 0.72, 6.86], [1.24, 0.71, 10.18], [-0.01, 1.44, 10.18], [0.0, 1.44, 13.55], [1.25, 0.72, 13.55], [1.25, 0.72, 16.79], [0.0, 1.44, 16.79], [0.01, 1.45, 20.14], [1.26, 0.73, 20.13], [1.3, 0.7, 23.39], [0.05, 1.4, 23.51], [-1.23, 3.61, 6.86], [0.02, 2.89, 6.86], [-0.01, 2.88, 10.18], [-1.26, 3.6, 10.18], [-1.25, 3.61, 13.55], [0.0, 2.89, 13.55], [0.0, 2.89, 16.79], [-1.25, 3.61, 16.79], [-1.24, 3.61, 20.14], [0.01, 2.89, 20.15], [0.01, 2.86, 23.73], [-1.26, 3.56, 23.52], [-2.49, 5.78, 6.86], [-1.23, 5.06, 6.86], [-1.26, 5.05, 10.18], [-2.51, 5.77, 10.18], [-2.5, 5.78, 13.55], [-1.25, 5.06, 13.55], [-1.25, 5.06, 16.79], [-2.5, 5.78, 16.79], [-2.49, 5.78, 20.14], [-1.24, 5.06, 20.13], [-1.3, 5.03, 23.4], [-2.5, 5.78, 23.09], [2.52, 1.44, 6.86], [3.77, 0.72, 6.86], [3.74, 0.71, 10.18], [2.49, 1.44, 10.18], [2.5, 1.44, 13.55], [3.75, 0.72, 13.55], [3.75, 0.72, 16.79], [2.5, 1.44, 16.79], [2.51, 1.45, 20.13], [3.76, 0.72, 20.14], [3.77, 0.72, 23.44], [2.55, 1.47, 23.52], [1.27, 3.61, 6.86], [2.52, 2.89, 6.86], [2.49, 2.88, 10.18], [1.24, 3.6, 10.18], [1.25, 3.61, 13.55], [2.5, 2.89, 13.55], [2.5, 2.89, 16.79], [1.25, 3.61, 16.79], [1.26, 3.61, 20.15], [2.51, 2.89, 20.15], [2.52, 2.92, 23.73], [1.25, 3.61, 23.65], [0.02, 5.78, 6.86], [1.27, 5.06, 6.86], [1.24, 5.05, 10.18], [-0.01, 5.77, 10.18], [0.0, 5.78, 13.55], [1.25, 5.06, 13.55], [1.25, 5.06, 16.79], [0.0, 5.78, 16.79], [0.01, 5.78, 20.14], [1.26, 5.06, 20.15], [1.21, 5.06, 23.73], [-0.07, 5.76, 23.51], [5.02, 1.44, 6.86], [6.27, 0.72, 6.86], [6.25, 0.71, 10.18], [4.99, 1.44, 10.18], [5.0, 1.44, 13.55], [6.26, 0.72, 13.55], [6.26, 0.72, 16.79], [5.0, 1.44, 16.79], [5.01, 1.45, 20.15], [6.27, 0.72, 20.14], [6.25, 0.74, 23.44], [5.0, 1.45, 23.21], [3.77, 3.61, 6.86], [5.02, 2.89, 6.86], [5.0, 2.88, 10.18], [3.74, 3.6, 10.18], [3.75, 3.61, 13.55], [5.0, 2.89, 13.55], [5.0, 2.89, 16.79], [3.75, 3.61, 16.79], [3.76, 3.61, 20.13], [5.01, 2.89, 20.14], [4.99, 2.88, 23.44], [3.76, 3.68, 23.51], [2.52, 5.78, 6.86], [3.77, 5.06, 6.86], [3.74, 5.05, 10.18], [2.49, 5.77, 10.18], [2.5, 5.78, 13.55], [3.75, 5.06, 13.55], [3.75, 5.06, 16.79], [2.5, 5.78, 16.79], [2.51, 5.78, 20.13], [3.76, 5.06, 20.12], [3.75, 5.11, 23.4], [2.45, 5.81, 23.52], [-1.96, 4.24, 36.27], [3.93, 4.54, 34.1], [-2.5, 5.78, 33.04], [-1.96, 4.23, 31.97], [3.93, 4.55, 29.89], [-1.98, 4.26, 27.8], [-2.5, 5.78, 26.65], [3.93, 4.45, 25.72], [2.86, 3.31, 36.27], [1.25, 3.61, 34.1], [2.33, 4.85, 33.04], [2.86, 3.3, 31.97], [1.25, 3.61, 29.9], [2.86, 3.28, 27.84], [2.35, 4.83, 26.77], [1.25, 3.62, 25.74], [5.01, 1.45, 36.27], [3.4, 1.76, 34.1], [4.47, 2.99, 33.04], [5.01, 1.45, 31.97], [3.4, 1.74, 29.89], [5.01, 1.45, 27.8], [4.45, 2.96, 26.75], [3.3, 1.73, 25.71], [0.18, 2.38, 36.27], [-1.43, 2.68, 34.1], [-0.36, 3.92, 33.04], [0.18, 2.38, 31.97], [-1.45, 2.69, 29.89], [0.16, 2.39, 27.84], [-0.35, 3.96, 26.77], [-1.41, 2.79, 25.71], [2.33, 0.52, 36.27], [0.72, 0.83, 34.1], [1.79, 2.07, 33.04], [2.33, 0.52, 31.97], [0.72, 0.82, 29.89], [2.31, 0.5, 27.79], [1.76, 2.05, 26.77], [0.63, 0.88, 25.72], [0.72, 5.16, 36.27], [-0.89, 5.47, 34.1], [3.93, 0.21, 33.04], [0.72, 5.16, 31.97], [-0.9, 5.47, 29.89], [0.74, 5.17, 27.84], [3.98, 0.21, 26.75], [-0.81, 5.52, 25.72], [3.4, 6.09, 36.27], [1.79, 6.4, 34.1], [6.62, 1.14, 33.04], [3.4, 6.09, 31.97], [1.8, 6.41, 29.89], [3.42, 6.09, 27.79], [6.59, 1.18, 26.75], [1.86, 6.33, 25.71]], "largest_force_eV_per_A": 0.064}, "run_times": ["structure search with the learned potential PET-MAD and D3 (164 atoms): 483 s on 16 vCPUs (Intel Xeon).", "r²SCAN+rVV10 potentials and edges of a bulk crystal in our DFT code (4 atoms): 3 s on 16 vCPUs (AMD EPYC).", "HSE06 band edges of a bulk crystal in our DFT code (4 atoms): 4 s on 16 vCPUs (AMD EPYC).", "r²SCAN+rVV10 relaxation of a slab in our DFT code, 5 runs (56 to 164 atoms): 52 to 761 s each on 16 vCPUs (Intel Xeon).", "r²SCAN+rVV10 single point of a slab in our DFT code, 5 runs (56 to 164 atoms): 115 to 541 s each on 16 vCPUs (Intel Xeon)."]}